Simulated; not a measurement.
{"formula": "Sc2Ru3Sn5", "space_group": "I-43m", "property": "plasma frequency and Fermi velocity", "method": {"name": "r²SCAN", "program": "The DFT code and BoltzTraP2 26.3.1", "known_error": "In our tests on 28 metals, its plasma frequencies missed the measured ones by 13% in the median and were mostly too high, most of all in the magnets Fe and FeSn, at 1.7 and 2.6 times the measured."}, "notes": ["BoltzTraP2 interpolated the bands from 364 irreducible k-points. The sums over the Fermi surface are at 300 K, without spin–orbit coupling. The plasma frequency is Drude's, unscreened. All electrons are taken to have one mean free path λ, which isn't calculated. Correlations that make electrons heavier are left out."], "values": {"plasma_frequency_eV": 2.58, "rms_fermi_velocity_1e5_m_per_s": 3.41, "resistivity_times_mean_free_path_1e-16_ohm_m2": 26.8}, "structure": {"cell": {"a": 9.323}, "sites": [["Sc", "8c", 0.1877, 0.1877, 0.1877], ["Ru", "12e", 0.3448, 0, 0], ["Sn", "8c", 0.3738, 0.3738, 0.3738], ["Sn", "12d", 0.25, 0.5, 0]], "relaxed_in": "r²SCAN", "starting_structure": "a guess, made by putting other elements into another crystal's structure, and relaxing or resizing it with learned potentials"}, "ground_state": {"method": "r²SCAN", "program": "dft", "energy_above_hull_meV_per_atom": 36, "magnetic_order": "none"}, "notes_on_the_results": {"notes": ["On their own k-mesh, these sums have 0.44 states per eV and atom at the Fermi level."]}, "run_times": {"this_property": ["r²SCAN single point with band energies (20 atoms, 5×5×5 k-mesh, bands at 16 k-points): 57 s on 4 vCPUs (Intel Xeon).", "r²SCAN single point with band energies, 8 runs (20 atoms, 5×5×5 k-mesh): from 30 s (bands at 29 k-points) to 5.6 min (bands at 320 k-points) on 16 vCPUs (Intel Xeon), summing to 25 min.", "BoltzTraP2, band interpolation and Boltzmann transport, 5 runs (20 atoms, 7 bands): from 3 s (16 irreducible k-points) to 6 s (364 irreducible k-points) on 4 vCPUs (Intel Xeon), summing to 20 s.", "Together these used 6.8 vCPU-hours."]}}